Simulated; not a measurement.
{"material": "I4/m Zr₅Te₄(100) on Fd-3m MgSc₂S₄(110)", "family": "metals on semiconductors and insulators", "design": {"substrate": "MgSc2S4", "film": "Zr5Te4", "fit": 1}, "method": "One abrupt interface between two stoichiometric slabs in vacuum, at 0 K, with the film strained to the substrate. Indices are on the axes of each space group's standard setting. Each crystal was relaxed beforehand in r²SCAN+rVV10 in VASP. The learned potential PET-MAD ranked its faces and endings, and with D3 chose the arrangement, and but for magnetic metals and some other magnets set the film's thinning and inner displacements and each slab's far face, which DFT holds as they are. r²SCAN+rVV10 in our DFT code (PAW, 480 eV, dipole correction) relaxed up to 6 Å on each side of the interface, and the same atoms of each slab alone, for up to three pairs of endings. The values are those of the pair with the highest work of separation less the cost of its two cuts, which is the potential's less what the bare slabs gain in DFT. Band edges are those of the unstrained bulk crystals in HSE06, plus any spin–orbit shift from r²SCAN in VASP, lined up by the atoms' potentials in each slab's middle, and followed to the interface along any field there.", "check_against_measurements": {"summary": "The barriers were compared with published measurements on 249 pairs, whatever face was measured and with a pair's two barriers related by its measured gap, and were 0.45 eV off for electrons and 0.53 for holes (root mean square), with the largest misses on wide gaps. Their differences between two substrates under one metal beat predicting none, though for electrons only narrowly without the gaps of over 5 eV, but those between two metals on one substrate didn't: they were 0.44 eV off against 0.38, though 70% of those measured at 0.2 eV or more had the right sign. The works were compared with those of 62 pairs, mostly from liquid drops on ceramics or glass and then raised by 28% (the median by which the solid metals' calculated surface energies exceed their liquids' measured surface tensions), and were 0.76 J/m² too high on average, most of all on nitrides, SiC and diamond, and their differences were worse than predicting none (1.04 against 0.54 J/m²). The dipole is unchecked. Where two metals' barriers were calculated to differ by 0.65 eV or more, the measured difference was typically a third of that, so a ranking of metals is the calculation's, and may not hold in real contacts. The 25 electron barriers that were calculated at 0.6 eV or less, with 1.5 eV or more for holes, were 0.5 eV too low on average. About a fifth of the library was added after this comparison: most of its magnets, ordered alloys and semimetals, every crystal of over 24 atoms, and those with Pr, Nd or a noble gas. Eleven electron barriers with those metals, seven of them Cr's, were then 0.77 eV off, or 0.43 without Cr on BN, which was 2.2 eV too low. Three more were stopped unfinished.", "properties": {"electron barrier": {"bar": "missed, with an error in a change of substrate of 0.63 eV, against a bar of 0.40 and 1.31 for predicting no change", "least_change_taken_as_resolved": "0.65 eV"}, "hole barrier": {"bar": "missed, with an error in a change of substrate of 0.80 eV, against a bar of 0.40 and 1.71 for predicting no change", "least_change_taken_as_resolved": "0.8 eV"}}, "failed": {"a barrier's change between two metals on one substrate": "an error of 0.44 eV, against a bar of 0.40 and 0.38 for predicting no change", "work of separation": "an error in a change of 1.04 J/m², against a bar of 0.45 and 0.54 for predicting no change"}}, "known_limit": "Against measurements of liquid metals on crystals with a gap, this method's works of separation did worse than predicting no change. They are those of ideal, clean faces, and can be many times the measured ones, above all on diamond, SiC and nitrides. Our DFT code often warns that a k-mesh, which is shifted off Γ, lacks the crystal's symmetry. For 107 bulk crystals with that warning, the HSE06 gaps were within 0.1 eV of VASP's. Its effect on the slabs is untested.", "warnings": ["Nothing tests how far the two crystals would react in time, or whether this interface could be grown. Other faces, endings or oxygen contents can give very different values."], "caution": "Some of these results are doubtful; see the notes after them.", "substrate": {"formula": "MgSc2S4", "space_group": "Fd-3m", "lattice_lengths_A": [10.634, 10.634, 10.634], "face": "(110)", "cells_in_the_ending": 1, "outer_planes_before_relaxing": "ScS₂, Mg₂Sc₂S₄ at 2.0 Å (the cut goes through a plane of Sc₂S₄, and leaves it partly filled, with ScS₂)", "on_the_relaxed_bare_face": "each element's outermost atom lies at a depth of 0.0 Å for S, 0.5 Å for Sc and 1.8 Å for Mg", "hse06_gap_eV": 2.61, "r2scan_rvv10_gap_without_spin_orbit_coupling_eV": 1.96, "spin_orbit_coupling_included": false, "bare_ionisation_energy_eV": 6.82, "bare_electron_affinity_eV": 4.22}, "film": {"formula": "Zr5Te4", "space_group": "I4/m", "lattice_lengths_A": [10.804, 10.804, 3.87], "face": "(100)", "cells_in_the_ending": 1, "outer_planes_before_relaxing": "Te, Zr at 1.0 Å, Zr at 1.6 Å, Te at 2.5 Å", "on_the_relaxed_bare_face": "each element's outermost atom lies at a depth of 0.0 Å for Te and 1.1 Å for Zr", "note": "The lattice lengths are the unstrained crystal's, and the bare levels the strained film's.", "bare_work_function_eV": 3.44}, "fit": "2 cells of Zr₅Te₄(100) on 1 of MgSc₂S₄(110), with [001] along [1-10], in 80.0 Å² and 124 atoms; the film is strained by −1.6% and −2.8% in the plane and +2.3% along its normal", "values": {"electron_barrier_eV": 0.09, "hole_barrier_eV": 2.51, "work_of_separation_J_per_m2": 0.57, "shortest_distance_across_A": 2.6, "interface_dipole_eV": -0.87}, "standard_errors": {"electron_barrier_eV": 0.2, "hole_barrier_eV": 0.2, "interface_dipole_eV": 0.2}, "definitions": {"electron_barrier_eV": "The substrate's conduction edge less the Fermi level.", "hole_barrier_eV": "The Fermi level less the substrate's valence edge.", "work_of_separation_J_per_m2": "The energy to part the interface into two relaxed slabs, with the film still strained.", "shortest_distance_across_A": "The shortest distance between an atom of the substrate and one of the film.", "interface_dipole_eV": "How far joining raises the film's levels against the substrate's, from where a common vacuum level puts them.", "standard_errors": "Rough allowances for tied endings, a field in a slab, charge in r²SCAN's bands or a semimetal's gap on the k-mesh. They aren't statistical, and leave out the method's own error."}, "search": ["the learned potential PET-MAD, with D3's dispersion, relaxed 32 placings, and has a work of separation of 0.73 J/m² for this one", "MgSc₂S₄ ends, before relaxing and in one cell of its face, in ScS₂, Mg₂Sc₂S₄ at 2.0 Å (the cut goes through a plane of Sc₂S₄, and leaves it partly filled, with ScS₂)", "Zr₅Te₄ ends, before relaxing and in one cell of its face, in Te, Zr at 1.0 Å, Zr at 1.6 Å, Te at 2.5 Å"], "other_endings": [], "bonding": "shortest distance across 2.60 Å (Zr–S, the film's atom first); contacts within 1.17 times their covalent radii and 0.7 Å of both atoms' shortest: Zr–S 2.5 per nm² at 2.60–2.68 Å", "structure": {"cell_A": [[7.52, 0.0, 0.0], [0.0, 10.634, 0.0], [0.0, 0.0, 51.2]], "symbols": "S Sc S Mg Mg Sc Sc S S S S S S Sc Sc S S Mg Mg Sc Sc S S S S S S Sc Sc S S Mg Mg Sc Sc S S S S S S Sc Sc S S Mg Mg Sc Sc S S S S S S Sc Sc S S Mg Mg Sc Sc S S S S S Sc S Te Zr Zr Te Zr Te Zr Zr Te Te Zr Zr Te Zr Te Zr Zr Te Te Zr Zr Te Zr Te Zr Zr Te Te Zr Zr Te Zr Te Zr Zr Te Te Zr Zr Te Zr Te Zr Zr Te Te Zr Zr Te Zr Te Zr Zr Te", "substrate_atoms": 70, "positions_from_the_learned_potential_A": [[3.78, 6.37, 6.88], [3.76, 4.11, 7.4], [3.76, 1.55, 7.22], [3.76, 7.93, 8.71], [7.52, 5.18, 9.29], [2.06, 1.17, 9.06], [5.46, 1.18, 9.06], [5.6, 3.83, 9.02], [5.71, 9.4, 8.96], [1.92, 3.83, 9.01], [1.8, 9.39, 8.96], [3.76, 1.48, 10.83], [0.0, 1.29, 10.61], [0.0, 9.35, 10.73], [3.76, 4.07, 10.91], [3.76, 6.58, 10.93], [7.52, 6.78, 10.97], [0.0, 2.66, 12.72], [3.76, 0.0, 12.72], [5.64, 6.65, 12.72], [1.88, 6.65, 12.72], [1.77, 9.23, 12.72], [1.99, 4.07, 12.72], [5.75, 9.23, 12.72], [5.53, 4.07, 12.72], [0.0, 6.72, 14.49], [3.76, 6.57, 14.49], [3.76, 3.99, 14.6], [0.0, 9.3, 14.6], [0.0, 1.25, 14.71], [3.76, 1.41, 14.71], [3.76, 7.98, 16.48], [0.0, 5.32, 16.48], [1.88, 1.33, 16.48], [5.64, 1.33, 16.48], [5.53, 3.91, 16.48], [5.75, 9.38, 16.48], [1.99, 3.91, 16.48], [1.77, 9.38, 16.48], [3.76, 1.41, 18.25], [0.0, 1.25, 18.25], [0.0, 9.3, 18.36], [3.76, 3.99, 18.36], [3.76, 6.57, 18.47], [0.0, 6.72, 18.47], [0.0, 2.57, 20.13], [3.76, 10.55, 20.15], [5.65, 6.74, 20.23], [1.87, 6.75, 20.23], [1.72, 9.27, 20.27], [1.9, 4.12, 20.35], [5.79, 9.27, 20.27], [5.62, 4.12, 20.36], [7.52, 6.79, 22.03], [3.76, 6.63, 22.05], [3.76, 4.12, 22.1], [7.52, 9.33, 22.23], [7.51, 1.43, 22.35], [3.76, 1.51, 22.06], [3.75, 7.94, 24.18], [7.5, 4.45, 22.54], [2.06, 1.29, 23.8], [5.45, 1.28, 23.81], [5.59, 3.92, 23.99], [5.66, 9.5, 23.92], [1.92, 3.92, 23.98], [1.85, 9.5, 23.92], [3.74, 1.63, 25.76], [3.74, 4.15, 25.57], [3.73, 6.44, 26.37], [1.86, 10.54, 44.32], [7.49, 8.65, 43.18], [7.49, 1.21, 42.53], [1.86, 6.86, 41.9], [5.61, 9.92, 41.21], [5.61, 2.38, 40.68], [7.5, 7.82, 39.86], [7.5, 0.7, 39.15], [7.49, 5.15, 38.79], [5.62, 9.32, 38.18], [5.61, 3.17, 37.85], [5.61, 6.63, 37.16], [7.5, 1.55, 36.32], [7.5, 4.58, 35.73], [7.49, 7.6, 35.15], [5.62, 2.53, 34.31], [5.62, 5.98, 33.62], [1.85, 10.47, 33.29], [7.5, 4.01, 32.68], [7.49, 8.44, 32.28], [7.5, 1.34, 31.63], [1.89, 6.78, 30.74], [5.59, 9.87, 30.28], [5.58, 2.34, 29.62], [7.49, 7.98, 28.94], [7.48, 0.53, 28.42], [5.66, 9.34, 27.23], [5.62, 10.54, 44.32], [3.73, 8.65, 43.18], [3.73, 1.21, 42.53], [5.62, 6.86, 41.9], [1.85, 9.92, 41.21], [1.86, 2.38, 40.68], [3.74, 7.82, 39.86], [3.74, 0.7, 39.15], [3.73, 5.15, 38.79], [1.86, 9.32, 38.18], [1.86, 3.17, 37.85], [1.85, 6.63, 37.16], [3.74, 1.55, 36.32], [3.74, 4.58, 35.73], [3.73, 7.6, 35.15], [1.86, 2.53, 34.31], [1.86, 5.98, 33.62], [5.61, 10.47, 33.29], [3.73, 4.01, 32.69], [3.73, 8.45, 32.31], [3.73, 1.33, 31.64], [5.58, 6.78, 30.74], [1.88, 9.87, 30.28], [1.88, 2.34, 29.61], [3.73, 7.77, 28.67], [3.74, 0.6, 28.18], [1.81, 9.35, 27.23]], "relaxed_positions_A": [[3.78, 6.37, 6.88], [3.76, 4.11, 7.4], [3.76, 1.55, 7.22], [3.76, 7.93, 8.71], [7.52, 5.18, 9.29], [2.06, 1.17, 9.06], [5.46, 1.18, 9.06], [5.6, 3.83, 9.02], [5.71, 9.4, 8.96], [1.92, 3.83, 9.01], [1.8, 9.39, 8.96], [3.76, 1.48, 10.83], [0.0, 1.29, 10.61], [0.0, 9.35, 10.73], [3.76, 4.07, 10.91], [3.76, 6.58, 10.93], [7.52, 6.78, 10.97], [0.0, 2.66, 12.72], [3.76, 0.0, 12.72], [5.64, 6.65, 12.72], [1.88, 6.65, 12.72], [1.77, 9.23, 12.72], [1.99, 4.07, 12.72], [5.75, 9.23, 12.72], [5.53, 4.07, 12.72], [0.0, 6.72, 14.49], [3.76, 6.57, 14.49], [3.76, 3.99, 14.6], [0.0, 9.3, 14.6], [0.0, 1.25, 14.71], [3.76, 1.41, 14.71], [3.76, 7.98, 16.48], [0.0, 5.32, 16.48], [1.88, 1.33, 16.48], [5.64, 1.33, 16.48], [5.53, 3.91, 16.48], [5.75, 9.38, 16.48], [1.99, 3.91, 16.48], [1.77, 9.38, 16.48], [3.76, 1.41, 18.25], [0.0, 1.25, 18.25], [0.0, 9.3, 18.36], [3.76, 3.99, 18.36], [3.76, 6.57, 18.47], [0.0, 6.72, 18.47], [0.0, 2.57, 20.16], [3.76, 10.56, 20.19], [5.64, 6.74, 20.25], [1.88, 6.74, 20.25], [1.72, 9.27, 20.25], [1.9, 4.11, 20.33], [5.79, 9.27, 20.24], [5.62, 4.11, 20.34], [7.52, 6.79, 22.03], [3.76, 6.62, 22.05], [3.75, 4.09, 22.11], [7.51, 9.34, 22.25], [7.51, 1.42, 22.34], [3.75, 1.51, 22.07], [3.75, 7.9, 24.23], [7.5, 4.46, 22.6], [2.04, 1.28, 23.85], [5.45, 1.27, 23.86], [5.59, 3.91, 24.0], [5.64, 9.47, 23.88], [1.91, 3.91, 23.99], [1.87, 9.47, 23.88], [3.74, 1.62, 25.76], [3.74, 4.14, 25.59], [3.74, 6.42, 26.36], [1.86, 10.59, 44.3], [7.5, 8.69, 43.17], [7.5, 1.25, 42.51], [1.86, 6.9, 41.88], [5.62, 9.96, 41.19], [5.62, 2.43, 40.66], [7.5, 7.87, 39.84], [7.5, 0.75, 39.13], [7.5, 5.19, 38.77], [5.62, 9.37, 38.16], [5.62, 3.22, 37.83], [5.61, 6.68, 37.14], [7.5, 1.59, 36.3], [7.5, 4.62, 35.72], [7.5, 7.65, 35.13], [5.62, 2.58, 34.29], [5.62, 6.02, 33.6], [1.86, 10.51, 33.27], [7.5, 4.06, 32.65], [7.5, 8.47, 32.27], [7.5, 1.39, 31.65], [1.9, 6.83, 30.74], [5.61, 9.91, 30.23], [5.59, 2.37, 29.62], [7.5, 7.95, 28.92], [7.49, 0.64, 28.33], [5.7, 9.38, 27.22], [5.62, 10.59, 44.3], [3.74, 8.69, 43.17], [3.74, 1.25, 42.51], [5.62, 6.9, 41.88], [1.86, 9.96, 41.19], [1.86, 2.43, 40.66], [3.74, 7.87, 39.84], [3.74, 0.75, 39.13], [3.74, 5.19, 38.77], [1.86, 9.37, 38.16], [1.86, 3.22, 37.83], [1.85, 6.68, 37.14], [3.74, 1.59, 36.3], [3.74, 4.62, 35.72], [3.74, 7.65, 35.13], [1.86, 2.58, 34.29], [1.86, 6.02, 33.6], [5.62, 10.51, 33.27], [3.74, 4.06, 32.66], [3.74, 8.49, 32.29], [3.74, 1.38, 31.65], [5.58, 6.83, 30.73], [1.87, 9.91, 30.23], [1.88, 2.37, 29.62], [3.73, 7.82, 28.65], [3.74, 0.62, 28.16], [1.78, 9.38, 27.22]], "largest_force_eV_per_A": 0.04}, "notes_on_the_results": {"warnings": ["MgSc₂S₄'s bare levels, and so the dipole, are those of its partly filled plane, and may be far from a real surface's. So may the line-up, where the crystals hardly bond.", "The Fermi level has reached r²SCAN's own conduction band, whose carriers hold it back, so the barriers are less sure. The edges are read just behind the relaxed atoms.", "The joined cell has rearranged, moving an atom of Mg in MgSc₂S₄ by 1.7 Å, and another search could end elsewhere."]}, "run_times": ["structure search with the learned potential PET-MAD and D3 (124 atoms): 298 s on 16 vCPUs (AMD EPYC).", "r²SCAN+rVV10 potentials and edges of a bulk crystal in our DFT code (14 atoms): 10 s on 16 vCPUs (AMD EPYC).", "HSE06 band edges of a bulk crystal in our DFT code (14 atoms): 12 s on 16 vCPUs (AMD EPYC).", "r²SCAN+rVV10 relaxation of a slab in our DFT code, 3 runs (54 to 124 atoms): 44 to 176 s each on 16 vCPUs (AMD EPYC).", "r²SCAN+rVV10 single point of a slab in our DFT code, 3 runs (54 to 124 atoms): 77 to 300 s each on 16 vCPUs (AMD EPYC, Intel Xeon)."]}